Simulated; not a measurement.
{"material": "Pnma Ru₄Si₃(001) on P-3m1 Pr₂O₂S(01-11)", "family": "metals on semiconductors and insulators", "design": {"substrate": "Pr2O2S", "film": "Ru4Si3", "fit": 1}, "method": "One abrupt interface between two stoichiometric slabs in vacuum, at 0 K, with the film strained to the substrate. Indices are on the axes of each space group's standard setting. Each crystal was relaxed beforehand in r²SCAN+rVV10 in VASP. The learned potential PET-MAD ranked its faces and endings, and with D3 chose the arrangement, and but for magnetic metals and some other magnets set the film's thinning and inner displacements and each slab's far face, which DFT holds as they are. r²SCAN+rVV10 in our DFT code (PAW, 480 eV, dipole correction) relaxed up to 6 Å on each side of the interface, and the same atoms of each slab alone, for up to three pairs of endings. The values are those of the pair with the highest work of separation less the cost of its two cuts, which is the potential's less what the bare slabs gain in DFT. Band edges are those of the unstrained bulk crystals in HSE06, plus any spin–orbit shift from r²SCAN in VASP, lined up by the atoms' potentials in each slab's middle, and followed to the interface along any field there.", "check_against_measurements": {"summary": "The barriers were compared with published measurements on 249 pairs, whatever face was measured and with a pair's two barriers related by its measured gap, and were 0.45 eV off for electrons and 0.53 for holes (root mean square), with the largest misses on wide gaps. Their differences between two substrates under one metal beat predicting none, though for electrons only narrowly without the gaps of over 5 eV, but those between two metals on one substrate didn't: they were 0.44 eV off against 0.38, though 70% of those measured at 0.2 eV or more had the right sign. The works were compared with those of 62 pairs, mostly from liquid drops on ceramics or glass and then raised by 28% (the median by which the solid metals' calculated surface energies exceed their liquids' measured surface tensions), and were 0.76 J/m² too high on average, most of all on nitrides, SiC and diamond, and their differences were worse than predicting none (1.04 against 0.54 J/m²). The dipole is unchecked. Where two metals' barriers were calculated to differ by 0.65 eV or more, the measured difference was typically a third of that, so a ranking of metals is the calculation's, and may not hold in real contacts. The 25 electron barriers that were calculated at 0.6 eV or less, with 1.5 eV or more for holes, were 0.5 eV too low on average. About a fifth of the library was added after this comparison: most of its magnets, ordered alloys and semimetals, every crystal of over 24 atoms, and those with Pr, Nd or a noble gas. Eleven electron barriers with those metals, seven of them Cr's, were then 0.77 eV off, or 0.43 without Cr on BN, which was 2.2 eV too low. Three more were stopped unfinished.", "properties": {"electron barrier": {"bar": "missed, with an error in a change of substrate of 0.63 eV, against a bar of 0.40 and 1.31 for predicting no change", "least_change_taken_as_resolved": "0.65 eV"}, "hole barrier": {"bar": "missed, with an error in a change of substrate of 0.80 eV, against a bar of 0.40 and 1.71 for predicting no change", "least_change_taken_as_resolved": "0.8 eV"}}, "failed": {"a barrier's change between two metals on one substrate": "an error of 0.44 eV, against a bar of 0.40 and 0.38 for predicting no change", "work of separation": "an error in a change of 1.04 J/m², against a bar of 0.45 and 0.54 for predicting no change"}}, "known_limit": "Against measurements of liquid metals on crystals with a gap, this method's works of separation did worse than predicting no change. They are those of ideal, clean faces, and can be many times the measured ones, above all on diamond, SiC and nitrides.", "warnings": ["The 4f electrons of Pr are held in the core, as for a trivalent atom, by pslibrary's PAW files with an added f projector that was set by agreement with VASP.", "In real Pr₂O₂S, 4f levels can lie inside this gap, which may then be narrower by over 1 eV, with a higher valence edge, and neither code has them.", "Only those faces of Ru₄Si₃ that have small cells were tried, so it may have one of lower energy.", "Nothing tests how far the two crystals would react in time, or whether this interface could be grown. Other faces, endings or oxygen contents can give very different values."], "substrate": {"formula": "Pr2O2S", "space_group": "P-3m1", "lattice_lengths_A": [3.997, 3.997, 6.865], "face": "(01-11)", "cells_in_the_ending": 1, "outer_planes_before_relaxing": "O, PrS at 0.8 Å, Pr at 1.1 Å, O at 1.8 Å", "on_the_relaxed_bare_face": "each element's outermost atom lies at a depth of 0.0 Å for O, 0.6 Å for Pr and 0.6 Å for S", "hse06_gap_eV": 3.88, "r2scan_rvv10_gap_without_spin_orbit_coupling_eV": 3.16, "spin_orbit_coupling_included": true, "bare_ionisation_energy_eV": 5.8, "bare_electron_affinity_eV": 1.92}, "film": {"formula": "Ru4Si3", "space_group": "Pnma", "lattice_lengths_A": [5.172, 4.007, 17.111], "face": "(001)", "cells_in_the_ending": 1, "outer_planes_before_relaxing": "RuSi, RuSi at 1.1 Å, RuSi at 2.4 Å", "on_the_relaxed_bare_face": "each element's outermost atom lies at a depth of 0.0 Å for Si and 0.0 Å for Ru", "note": "The lattice lengths are the unstrained crystal's, and the bare levels the strained film's.", "bare_work_function_eV": 4.64}, "fit": "3 cells of Ru₄Si₃(001) on 2 of Pr₂O₂S(01-11), with [010] along [2-1-10], in 61.5 Å² and 144 atoms; the film is strained by −0.3% and −0.9% in the plane and +0.7% along its normal", "values": {"electron_barrier_eV": 1.43, "hole_barrier_eV": 2.45, "work_of_separation_J_per_m2": 1.28, "shortest_distance_across_A": 1.71, "interface_dipole_eV": 1.28}, "standard_errors": {"work_of_separation_J_per_m2": 0.02, "electron_barrier_eV": 0.13, "hole_barrier_eV": 0.13, "interface_dipole_eV": 0.1, "shortest_distance_across_A": 0.01}, "definitions": {"electron_barrier_eV": "The substrate's conduction edge less the Fermi level.", "hole_barrier_eV": "The Fermi level less the substrate's valence edge.", "work_of_separation_J_per_m2": "The energy to part the interface into two relaxed slabs, with the film still strained.", "shortest_distance_across_A": "The shortest distance between an atom of the substrate and one of the film.", "interface_dipole_eV": "How far joining raises the film's levels against the substrate's, from where a common vacuum level puts them.", "standard_errors": "Rough allowances for tied endings, a field in a slab, charge in r²SCAN's bands or a semimetal's gap on the k-mesh. They aren't statistical, and leave out the method's own error."}, "search": ["the learned potential PET-MAD, with D3's dispersion, relaxed 48 placings of 3 pairs of endings, and has a work of separation of 1.33 J/m² for this one", "Pr₂O₂S ends, before relaxing and in one cell of its face, in O, PrS at 0.8 Å, Pr at 1.1 Å, O at 1.8 Å", "Ru₄Si₃ ends, before relaxing and in one cell of its face, in RuSi, RuSi at 1.1 Å, RuSi at 2.4 Å", "the potential has no spin, and was given La in place of Pr"], "other_endings": ["in the same DFT with Ru₄Si₃ ending in RuSi, Ru at 1.0 Å, Si at 1.5 Å, Ru at 2.3 Å, which ranks 0.02 J/m² behind: electron barrier 1.18 eV, hole barrier 2.70 eV, dipole +1.48 eV and work of separation 1.29 J/m², with a bare work function of 4.58 eV for Ru₄Si₃ and Si–O nearest across (its joined cell's furthest atom, of Si, moved 0.39 Å)", "in the same DFT with Ru₄Si₃ ending in RuSi, RuSi at 1.3 Å, RuSi at 2.4 Å, which ranks 0.11 J/m² behind: electron barrier 1.27 eV, hole barrier 2.60 eV, dipole +1.44 eV and work of separation 1.24 J/m², with a bare work function of 4.64 eV for Ru₄Si₃ and Si–O nearest across (its joined cell's furthest atom, of Si, moved 0.35 Å)", "another pair of endings ties with the first, in this ranking or in the potential's alone, so its values could have come first"], "bonding": "shortest distance across 1.71 Å (Si–O, the film's atom first); contacts within 1.17 times their covalent radii and 0.7 Å of both atoms' shortest: Si–O 1.6 per nm² at 1.71 Å, Ru–O 1.6 per nm² at 2.24 Å, Ru–S 1.6 per nm² at 2.48 Å, Ru–Pr 3.3 per nm² at 3.08–3.53 Å, Si–Pr 3.3 per nm² at 3.19–3.42 Å", "structure": {"cell_A": [[3.997, 0.0, 0.0], [0.0, 15.376, 0.0], [0.0, 0.0, 48.0]], "symbols": "O Pr S Pr O O Pr S Pr O O Pr S Pr O O Pr S Pr O O Pr S Pr O O Pr S Pr O O Pr S Pr O O Pr S Pr O O Pr S Pr O O Pr S Pr O O Pr S Pr O O Pr S Pr O Si Ru Ru Si Ru Ru Si Ru Ru Si Si Ru Ru Si Si Ru Ru Si Ru Ru Si Ru Ru Si Si Ru Ru Si Si Ru Ru Si Ru Ru Si Ru Ru Si Si Ru Ru Si Si Ru Ru Si Ru Ru Si Ru Ru Si Si Ru Ru Si Si Ru Ru Si Ru Ru Si Ru Ru Si Si Ru Ru Si Si Ru Ru Si Ru Ru Si Ru Ru Si Si Ru Ru Si", "substrate_atoms": 60, "positions_from_the_learned_potential_A": [[3.99, 3.48, 6.59], [1.99, 2.39, 7.15], [3.99, 0.07, 7.19], [3.99, 5.55, 7.57], [2.0, 4.51, 8.33], [2.0, 1.89, 9.5], [3.99, 0.79, 10.25], [3.99, 6.25, 10.45], [2.0, 4.01, 10.64], [0.0, 2.92, 11.39], [4.0, 0.3, 12.65], [0.0, 6.91, 13.4], [2.0, 4.68, 13.56], [4.0, 2.44, 13.73], [2.0, 1.36, 14.48], [4.0, 6.43, 15.74], [2.0, 5.35, 16.49], [0.0, 3.12, 16.65], [2.0, 0.88, 16.82], [2.0, 7.49, 17.57], [2.03, 4.92, 18.89], [0.02, 3.82, 19.64], [2.0, 1.61, 19.79], [2.03, 7.05, 19.97], [0.05, 5.97, 20.76], [0.09, 3.39, 22.03], [2.0, 2.18, 22.75], [3.92, 0.07, 22.72], [0.21, 5.52, 23.12], [2.25, 4.33, 23.99], [2.0, 11.17, 6.59], [3.99, 10.08, 7.15], [2.0, 7.76, 7.19], [2.0, 13.24, 7.57], [4.0, 12.2, 8.33], [4.0, 9.57, 9.5], [2.0, 8.48, 10.25], [2.0, 13.93, 10.45], [4.0, 11.7, 10.64], [2.0, 10.61, 11.39], [2.0, 7.99, 12.65], [2.0, 14.6, 13.4], [4.0, 12.36, 13.56], [2.0, 10.13, 13.73], [0.0, 9.05, 14.48], [2.0, 14.12, 15.74], [0.0, 13.04, 16.49], [2.0, 10.8, 16.65], [4.0, 8.57, 16.82], [0.0, 15.18, 17.57], [3.97, 12.54, 18.83], [1.97, 11.46, 19.61], [3.99, 9.24, 19.87], [3.96, 14.71, 19.89], [1.96, 13.61, 20.61], [1.87, 10.99, 22.01], [3.93, 10.02, 22.93], [2.14, 7.65, 23.02], [1.74, 13.23, 22.96], [3.74, 12.22, 23.68], [0.56, 1.33, 41.41], [0.56, 3.8, 41.31], [2.56, 0.58, 40.48], [2.56, 3.31, 40.03], [0.56, 2.14, 39.15], [0.57, 14.95, 38.73], [2.56, 0.76, 38.02], [2.56, 3.14, 37.52], [0.56, 1.32, 36.52], [0.56, 3.91, 36.46], [2.56, 2.17, 35.27], [2.56, 15.07, 35.19], [0.56, 3.04, 34.17], [0.56, 0.56, 34.09], [2.56, 14.2, 32.9], [2.56, 1.41, 32.84], [0.56, 14.98, 31.85], [0.57, 2.0, 31.41], [2.57, 3.14, 30.61], [2.57, 0.57, 30.16], [0.6, 14.88, 29.25], [0.56, 2.24, 28.94], [2.6, 14.14, 27.99], [2.57, 1.4, 27.95], [0.57, 3.1, 26.61], [0.6, 0.39, 26.81], [2.6, 2.09, 25.71], [2.62, 15.0, 25.67], [0.56, 6.46, 41.41], [0.56, 8.92, 41.31], [2.56, 5.71, 40.48], [2.56, 8.43, 40.03], [0.56, 7.26, 39.15], [0.57, 4.7, 38.73], [2.56, 5.89, 38.02], [2.56, 8.26, 37.52], [0.56, 6.45, 36.52], [0.56, 9.04, 36.46], [2.56, 7.3, 35.27], [2.56, 4.82, 35.19], [0.56, 8.17, 34.17], [0.56, 5.69, 34.09], [2.56, 3.95, 32.9], [2.56, 6.54, 32.84], [0.56, 4.73, 31.85], [0.57, 7.13, 31.41], [2.57, 8.27, 30.61], [2.55, 5.7, 30.13], [0.54, 4.65, 29.23], [0.54, 7.3, 28.93], [2.51, 4.0, 27.88], [2.51, 6.56, 27.84], [0.51, 8.22, 26.57], [0.46, 5.62, 26.63], [2.48, 7.53, 25.47], [2.42, 4.92, 25.58], [0.56, 11.58, 41.41], [0.56, 14.05, 41.31], [2.56, 10.83, 40.48], [2.56, 13.56, 40.03], [0.56, 12.39, 39.15], [0.57, 9.83, 38.73], [2.56, 11.02, 38.02], [2.56, 13.39, 37.52], [0.56, 11.57, 36.52], [0.56, 14.16, 36.46], [2.56, 12.43, 35.27], [2.56, 9.95, 35.19], [0.56, 13.29, 34.17], [0.56, 10.82, 34.09], [2.56, 9.08, 32.9], [2.56, 11.66, 32.84], [0.56, 9.86, 31.85], [0.57, 12.25, 31.41], [2.57, 13.39, 30.61], [2.57, 10.81, 30.15], [0.58, 9.73, 29.25], [0.58, 12.43, 28.97], [2.58, 9.03, 27.97], [2.58, 11.66, 27.92], [0.75, 13.35, 26.63], [0.61, 10.69, 26.78], [2.81, 12.5, 25.62], [2.56, 9.93, 25.75]], "relaxed_positions_A": [[3.99, 3.48, 6.59], [1.99, 2.39, 7.15], [3.99, 0.07, 7.19], [3.99, 5.55, 7.57], [2.0, 4.51, 8.33], [2.0, 1.89, 9.5], [3.99, 0.79, 10.25], [3.99, 6.25, 10.45], [2.0, 4.01, 10.64], [0.0, 2.92, 11.39], [4.0, 0.3, 12.65], [0.0, 6.91, 13.4], [2.0, 4.68, 13.56], [4.0, 2.44, 13.73], [2.0, 1.36, 14.48], [4.0, 6.43, 15.74], [2.0, 5.35, 16.49], [0.0, 3.12, 16.65], [2.0, 0.88, 16.82], [2.0, 7.49, 17.57], [2.04, 4.89, 18.85], [0.04, 3.8, 19.61], [2.01, 1.59, 19.75], [2.04, 7.02, 19.93], [0.06, 5.95, 20.71], [0.1, 3.35, 21.98], [2.05, 2.14, 22.68], [3.95, 0.03, 22.66], [0.2, 5.47, 23.04], [2.24, 4.32, 23.92], [2.0, 11.17, 6.59], [3.99, 10.08, 7.15], [2.0, 7.76, 7.19], [2.0, 13.24, 7.57], [4.0, 12.2, 8.33], [4.0, 9.57, 9.5], [2.0, 8.48, 10.25], [2.0, 13.93, 10.45], [4.0, 11.7, 10.64], [2.0, 10.61, 11.39], [2.0, 7.99, 12.65], [2.0, 14.6, 13.4], [4.0, 12.36, 13.56], [2.0, 10.13, 13.73], [0.0, 9.05, 14.48], [2.0, 14.12, 15.74], [0.0, 13.04, 16.49], [2.0, 10.8, 16.65], [4.0, 8.57, 16.82], [0.0, 15.18, 17.57], [3.97, 12.51, 18.8], [1.97, 11.44, 19.57], [3.99, 9.22, 19.84], [3.96, 14.68, 19.87], [1.96, 13.6, 20.56], [1.88, 10.96, 21.94], [3.9, 10.02, 22.82], [2.14, 7.62, 22.99], [1.77, 13.2, 22.88], [3.76, 12.22, 23.62], [0.55, 1.31, 41.43], [0.55, 3.78, 41.33], [2.55, 0.56, 40.5], [2.55, 3.29, 40.05], [0.55, 2.12, 39.16], [0.55, 14.93, 38.75], [2.55, 0.75, 38.03], [2.55, 3.12, 37.53], [0.55, 1.3, 36.53], [0.55, 3.89, 36.48], [2.55, 2.15, 35.28], [2.55, 15.05, 35.2], [0.55, 3.02, 34.18], [0.55, 0.54, 34.11], [2.55, 14.18, 32.91], [2.55, 1.39, 32.86], [0.55, 14.96, 31.86], [0.56, 1.98, 31.42], [2.55, 3.12, 30.63], [2.56, 0.56, 30.18], [0.58, 14.89, 29.23], [0.54, 2.22, 28.95], [2.58, 14.17, 27.98], [2.54, 1.4, 27.95], [0.55, 3.09, 26.63], [0.57, 0.42, 26.78], [2.56, 2.15, 25.72], [2.57, 15.06, 25.64], [0.55, 6.44, 41.43], [0.55, 8.9, 41.33], [2.55, 5.69, 40.5], [2.55, 8.41, 40.05], [0.55, 7.24, 39.16], [0.55, 4.68, 38.75], [2.55, 5.87, 38.03], [2.55, 8.24, 37.53], [0.55, 6.43, 36.53], [0.55, 9.02, 36.48], [2.55, 7.28, 35.28], [2.55, 4.8, 35.2], [0.55, 8.15, 34.18], [0.55, 5.67, 34.11], [2.55, 3.93, 32.91], [2.55, 6.52, 32.86], [0.55, 4.71, 31.86], [0.56, 7.11, 31.42], [2.55, 8.25, 30.63], [2.54, 5.69, 30.17], [0.53, 4.65, 29.26], [0.54, 7.28, 28.93], [2.5, 4.02, 27.9], [2.51, 6.55, 27.84], [0.51, 8.16, 26.65], [0.44, 5.63, 26.56], [2.47, 7.59, 25.45], [2.4, 4.87, 25.53], [0.55, 11.56, 41.43], [0.55, 14.03, 41.33], [2.55, 10.82, 40.5], [2.55, 13.54, 40.05], [0.55, 12.37, 39.16], [0.55, 9.81, 38.75], [2.55, 11.0, 38.03], [2.55, 13.37, 37.53], [0.55, 11.55, 36.53], [0.55, 14.14, 36.48], [2.55, 12.41, 35.28], [2.55, 9.93, 35.2], [0.55, 13.27, 34.18], [0.55, 10.8, 34.11], [2.55, 9.06, 32.91], [2.55, 11.64, 32.86], [0.55, 9.84, 31.86], [0.56, 12.23, 31.42], [2.55, 13.37, 30.63], [2.57, 10.8, 30.17], [0.57, 9.72, 29.27], [0.57, 12.43, 28.98], [2.58, 9.04, 27.96], [2.58, 11.67, 27.92], [0.71, 13.34, 26.66], [0.62, 10.69, 26.76], [2.77, 12.52, 25.62], [2.59, 9.98, 25.73]], "largest_force_eV_per_A": 0.064}, "run_times": ["structure search with the learned potential PET-MAD and D3 (144 atoms): 427 s on 16 vCPUs (AMD EPYC).", "r²SCAN+rVV10 potentials and edges of a bulk crystal in our DFT code (5 atoms): 5 s on 16 vCPUs (AMD EPYC).", "HSE06 band edges of a bulk crystal in our DFT code (5 atoms): 16 s on 16 vCPUs (AMD EPYC).", "r²SCAN+rVV10 relaxation of a slab in our DFT code, 7 runs (60 to 144 atoms): 78 to 1,217 s each on 16 vCPUs (AMD EPYC, Intel Xeon).", "r²SCAN+rVV10 single point of a slab in our DFT code, 7 runs (60 to 144 atoms): 92 to 519 s each on 16 vCPUs (AMD EPYC, Intel Xeon)."]}